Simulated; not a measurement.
{"material": "P4₂/n Hf₃Ge(110) on R-3c LaAlO₃(10-14)", "family": "metals on semiconductors and insulators", "design": {"substrate": "LaAlO3", "film": "Hf3Ge", "fit": 1}, "method": "One abrupt interface between two stoichiometric slabs in vacuum, at 0 K, with the film strained to the substrate. Indices are on the axes of each space group's standard setting. Each crystal was relaxed beforehand in r²SCAN+rVV10 in VASP. The learned potential PET-MAD ranked its faces and endings, and with D3 chose the arrangement, and but for magnetic metals and some other magnets set the film's thinning and inner displacements and each slab's far face, which DFT holds as they are. r²SCAN+rVV10 in our DFT code (PAW, 480 eV, dipole correction) relaxed up to 6 Å on each side of the interface, and the same atoms of each slab alone, for up to three pairs of endings. The values are those of the pair with the highest work of separation less the cost of its two cuts, which is the potential's less what the bare slabs gain in DFT. Band edges are those of the unstrained bulk crystals in HSE06, plus any spin–orbit shift from r²SCAN in VASP, lined up by the atoms' potentials in each slab's middle, and followed to the interface along any field there.", "check_against_measurements": {"summary": "The barriers were compared with published measurements on 249 pairs, whatever face was measured and with a pair's two barriers related by its measured gap, and were 0.45 eV off for electrons and 0.53 for holes (root mean square), with the largest misses on wide gaps. Their differences between two substrates under one metal beat predicting none, though for electrons only narrowly without the gaps of over 5 eV, but those between two metals on one substrate didn't: they were 0.44 eV off against 0.38, though 70% of those measured at 0.2 eV or more had the right sign. The works were compared with those of 62 pairs, mostly from liquid drops on ceramics or glass and then raised by 28% (the median by which the solid metals' calculated surface energies exceed their liquids' measured surface tensions), and were 0.76 J/m² too high on average, most of all on nitrides, SiC and diamond, and their differences were worse than predicting none (1.04 against 0.54 J/m²). The dipole is unchecked. Where two metals' barriers were calculated to differ by 0.65 eV or more, the measured difference was typically a third of that, so a ranking of metals is the calculation's, and may not hold in real contacts. The 25 electron barriers that were calculated at 0.6 eV or less, with 1.5 eV or more for holes, were 0.5 eV too low on average. About a fifth of the library was added after this comparison: most of its magnets, ordered alloys and semimetals, every crystal of over 24 atoms, and those with Pr, Nd or a noble gas. Eleven electron barriers with those metals, seven of them Cr's, were then 0.77 eV off, or 0.43 without Cr on BN, which was 2.2 eV too low. Three more were stopped unfinished.", "properties": {"electron barrier": {"bar": "missed, with an error in a change of substrate of 0.63 eV, against a bar of 0.40 and 1.31 for predicting no change", "least_change_taken_as_resolved": "0.65 eV"}, "hole barrier": {"bar": "missed, with an error in a change of substrate of 0.80 eV, against a bar of 0.40 and 1.71 for predicting no change", "least_change_taken_as_resolved": "0.8 eV"}}, "failed": {"a barrier's change between two metals on one substrate": "an error of 0.44 eV, against a bar of 0.40 and 0.38 for predicting no change", "work of separation": "an error in a change of 1.04 J/m², against a bar of 0.45 and 0.54 for predicting no change"}}, "known_limit": "Against measurements of liquid metals on crystals with a gap, this method's works of separation did worse than predicting no change. They are those of ideal, clean faces, and can be many times the measured ones, above all on diamond, SiC and nitrides.", "warnings": ["Only those faces of Hf₃Ge that have small cells were tried, so it may have one of lower energy.", "Nothing tests how far the two crystals would react in time, or whether this interface could be grown. Other faces, endings or oxygen contents can give very different values."], "caution": "Some of these results are doubtful; see the notes after them.", "substrate": {"formula": "LaAlO3", "space_group": "R-3c", "lattice_lengths_A": [5.35, 5.35, 13.066], "face": "(10-14)", "cells_in_the_ending": 1, "outer_planes_before_relaxing": "O₂, La₂Al₂O₂ at 1.4 Å, O₄ at 2.7 Å (the cut goes through a plane of O₄, and leaves it partly filled, with O₂)", "on_the_relaxed_bare_face": "each element's outermost atom lies at a depth of 0.0 Å for O, 0.9 Å for La and 1.1 Å for Al", "hse06_gap_eV": 5.24, "r2scan_rvv10_gap_without_spin_orbit_coupling_eV": 4.34, "spin_orbit_coupling_included": true, "bare_ionisation_energy_eV": 7.46, "bare_electron_affinity_eV": 2.21}, "film": {"formula": "Hf3Ge", "space_group": "P4_2/n", "lattice_lengths_A": [10.888, 10.888, 5.394], "face": "(110)", "cells_in_the_ending": 1, "outer_planes_before_relaxing": "Hf₄, Hf₄ at 0.5 Å, Hf₂ at 1.7 Å, Ge₂ at 2.2 Å", "on_the_relaxed_bare_face": "each element's outermost atom lies at a depth of 0.0 Å for Hf and 2.3 Å for Ge", "note": "The lattice lengths are the unstrained crystal's, and the bare levels the strained film's.", "bare_work_function_eV": 3.9}, "fit": "1 cell of Hf₃Ge(110) on 2 of LaAlO₃(10-14), with [001] along [1-210], in 80.9 Å² and 204 atoms; the film is strained by −0.8% and −1.8% in the plane and +1.0% along its normal", "values": {"electron_barrier_eV": 0.88, "hole_barrier_eV": 4.36, "work_of_separation_J_per_m2": 2.55, "shortest_distance_across_A": 2.05, "interface_dipole_eV": 0.81}, "standard_errors": {"work_of_separation_J_per_m2": 0.12, "electron_barrier_eV": 0.01, "hole_barrier_eV": 0.01, "interface_dipole_eV": 0.04}, "definitions": {"electron_barrier_eV": "The substrate's conduction edge less the Fermi level.", "hole_barrier_eV": "The Fermi level less the substrate's valence edge.", "work_of_separation_J_per_m2": "The energy to part the interface into two relaxed slabs, with the film still strained.", "shortest_distance_across_A": "The shortest distance between an atom of the substrate and one of the film.", "interface_dipole_eV": "How far joining raises the film's levels against the substrate's, from where a common vacuum level puts them.", "standard_errors": "Rough allowances for tied endings, a field in a slab, charge in r²SCAN's bands or a semimetal's gap on the k-mesh. They aren't statistical, and leave out the method's own error."}, "search": ["the learned potential PET-MAD, with D3's dispersion, relaxed 126 placings of 9 pairs of endings, and has a work of separation of 2.67 J/m² for this one", "LaAlO₃ ends, before relaxing and in one cell of its face, in O₂, La₂Al₂O₂ at 1.4 Å, O₄ at 2.7 Å (the cut goes through a plane of O₄, and leaves it partly filled, with O₂)", "Hf₃Ge ends, before relaxing and in one cell of its face, in Hf₄, Hf₄ at 0.5 Å, Hf₂ at 1.7 Å, Ge₂ at 2.2 Å"], "other_endings": ["in the same DFT with LaAlO₃ ending in O₂, La₂Al₂O₂ at 1.3 Å, O₄ at 2.6 Å (the cut goes through a plane of O₄, and leaves it partly filled, with O₂), which ranks 0.08 J/m² behind: electron barrier 0.87 eV, hole barrier 4.38 eV, dipole +0.73 eV and work of separation 2.31 J/m², with a bare ionisation energy of 7.55 eV for LaAlO₃ and Hf–O nearest across (its joined cell's furthest atom, of O, moved 0.70 Å)", "in the same DFT with LaAlO₃ ending in another arrangement of the same planes, which ranks 0.09 J/m² behind: electron barrier 0.94 eV, hole barrier 4.30 eV, dipole +0.55 eV and work of separation 2.41 J/m², with a bare ionisation energy of 7.66 eV for LaAlO₃ and Hf–O nearest across (its joined cell's furthest atom, of O, moved 0.73 Å)", "another pair of endings ties with the first, in this ranking or in the potential's alone, so its values could have come first"], "bonding": "shortest distance across 2.05 Å (Hf–O, the film's atom first); contacts within 1.17 times their covalent radii and 0.7 Å of both atoms' shortest: Hf–O 14.8 per nm² at 2.05–2.78 Å, Hf–Al 1.2 per nm² at 2.87 Å, Hf–La 1.2 per nm² at 3.73 Å", "structure": {"cell_A": [[5.35, 0.0, 0.0], [0.0, 15.117, 0.0], [0.0, 0.0, 48.0]], "symbols": "O O La La Al Al O O O O O O La La Al Al O O O O O O La La Al Al O O O O O O La La Al Al O O O O O O La La Al Al O O O O O O La La Al Al O O O O O O La La Al Al O O O O O O La La Al Al O O O O O O La La Al Al O O O O O O La La Al Al O O O O O O La La Al Al O O O O O O La La Al Al O O O O O O La La Al Al O O O O O O La La Al Al O O O O Hf Hf Ge Ge Hf Hf Ge Ge Hf Hf Hf Hf Hf Hf Hf Hf Ge Ge Hf Hf Ge Ge Hf Hf Hf Hf Hf Hf Hf Hf Hf Hf Hf Hf Ge Ge Hf Hf Ge Ge Hf Hf Hf Hf Hf Hf Hf Hf Ge Ge Hf Hf Ge Ge Hf Hf Hf Hf Hf Hf Hf Hf Hf Hf", "substrate_atoms": 140, "positions_from_the_learned_potential_A": [[4.33, 3.74, 7.18], [4.32, 15.1, 7.22], [5.27, 5.64, 8.14], [5.29, 1.87, 8.18], [2.84, 3.74, 8.27], [2.82, 7.55, 8.29], [2.6, 5.64, 8.15], [2.48, 1.87, 8.09], [1.25, 7.49, 9.37], [3.93, 3.67, 9.69], [1.31, 3.79, 9.44], [3.87, 0.05, 9.76], [2.65, 1.88, 10.93], [2.65, 5.63, 10.88], [0.01, 7.54, 10.88], [5.34, 3.75, 10.88], [0.13, 1.86, 10.9], [5.26, 5.65, 10.87], [4.01, 3.67, 12.24], [1.43, 7.44, 12.13], [4.12, 0.06, 12.35], [1.33, 3.85, 12.23], [5.35, 5.65, 13.56], [5.35, 1.87, 13.56], [2.67, 3.76, 13.56], [2.67, 7.54, 13.56], [2.83, 5.65, 13.56], [2.52, 1.87, 13.56], [1.26, 7.43, 14.82], [4.09, 3.65, 14.82], [1.41, 3.87, 14.97], [3.94, 0.09, 14.97], [2.67, 1.88, 16.23], [2.67, 5.65, 16.23], [5.35, 7.54, 16.23], [5.35, 3.76, 16.23], [0.15, 1.88, 16.23], [5.2, 5.65, 16.23], [3.94, 3.66, 17.49], [1.41, 7.44, 17.49], [4.09, 0.1, 17.64], [1.26, 3.87, 17.64], [5.35, 5.66, 18.9], [5.35, 1.88, 18.9], [2.67, 3.77, 18.9], [2.67, 7.55, 18.9], [2.83, 5.66, 18.9], [2.52, 1.88, 18.9], [1.32, 7.49, 20.28], [4.08, 3.68, 20.19], [1.43, 3.85, 20.37], [3.97, 0.1, 20.28], [2.69, 1.9, 21.49], [2.68, 5.68, 21.57], [5.34, 15.1, 21.53], [5.33, 3.85, 21.63], [0.1, 1.92, 21.64], [5.24, 5.68, 21.51], [3.87, 3.84, 22.85], [1.32, 7.38, 23.12], [4.03, 15.1, 22.88], [1.24, 3.99, 23.16], [0.06, 5.66, 24.72], [0.0, 1.77, 24.07], [2.68, 3.58, 24.25], [2.65, 15.07, 24.24], [2.75, 5.84, 25.04], [2.58, 1.8, 23.98], [4.2, 3.53, 25.42], [3.98, 0.12, 25.59], [4.33, 11.3, 7.18], [4.32, 7.54, 7.22], [5.27, 13.2, 8.14], [5.29, 9.43, 8.18], [2.84, 11.3, 8.27], [2.82, 15.11, 8.29], [2.6, 13.19, 8.15], [2.48, 9.43, 8.09], [1.25, 15.05, 9.37], [3.93, 11.23, 9.69], [1.31, 11.35, 9.44], [3.87, 7.61, 9.76], [2.65, 9.44, 10.93], [2.65, 13.18, 10.88], [0.01, 15.09, 10.88], [5.34, 11.31, 10.88], [0.13, 9.42, 10.9], [5.26, 13.2, 10.87], [4.01, 11.23, 12.24], [1.43, 15.0, 12.13], [4.12, 7.62, 12.35], [1.33, 11.41, 12.23], [5.35, 13.21, 13.56], [5.35, 9.43, 13.56], [2.67, 11.32, 13.56], [2.67, 15.1, 13.56], [2.83, 13.21, 13.56], [2.52, 9.43, 13.56], [1.26, 14.99, 14.82], [4.09, 11.21, 14.82], [1.41, 11.43, 14.97], [3.94, 7.65, 14.97], [2.67, 9.43, 16.23], [2.67, 13.21, 16.23], [5.35, 15.1, 16.23], [5.35, 11.32, 16.23], [0.15, 9.43, 16.23], [5.2, 13.21, 16.23], [3.94, 11.22, 17.49], [1.41, 15.0, 17.49], [4.09, 7.65, 17.64], [1.26, 11.43, 17.64], [5.35, 13.22, 18.9], [5.35, 9.44, 18.9], [2.67, 11.33, 18.9], [2.67, 15.11, 18.9], [2.83, 13.22, 18.9], [2.52, 9.44, 18.9], [1.31, 15.06, 20.21], [4.07, 11.21, 20.17], [1.41, 11.37, 20.32], [3.95, 7.66, 20.33], [2.66, 9.43, 21.51], [2.65, 13.24, 21.54], [5.33, 7.5, 21.64], [5.33, 11.33, 21.53], [0.11, 9.41, 21.64], [5.25, 13.21, 21.48], [3.91, 11.29, 22.79], [1.29, 14.98, 22.9], [3.99, 7.55, 23.05], [1.21, 11.44, 22.99], [5.24, 13.24, 24.09], [5.3, 9.52, 24.13], [2.61, 11.44, 24.2], [2.67, 7.64, 24.37], [2.71, 13.24, 24.13], [2.51, 9.53, 24.25], [4.0, 11.25, 25.43], [4.03, 8.05, 25.76], [2.69, 13.27, 40.82], [0.17, 5.71, 40.82], [1.34, 0.45, 40.59], [1.53, 8.01, 40.59], [4.04, 0.8, 39.95], [4.17, 8.36, 39.94], [4.07, 11.07, 39.99], [4.15, 3.51, 39.98], [1.42, 10.51, 39.56], [1.45, 2.95, 39.56], [0.11, 13.29, 39.33], [2.76, 5.74, 39.33], [2.79, 12.78, 37.87], [0.08, 5.22, 37.87], [1.59, 0.42, 37.76], [1.29, 7.98, 37.76], [4.3, 14.98, 37.35], [3.92, 7.43, 37.35], [4.28, 10.13, 37.34], [3.95, 2.57, 37.34], [1.63, 10.49, 36.75], [1.24, 2.93, 36.75], [0.25, 12.86, 36.18], [2.62, 5.31, 36.18], [0.13, 0.92, 35.02], [2.75, 8.48, 35.02], [2.91, 14.48, 34.95], [5.31, 6.92, 34.95], [5.32, 4.05, 34.54], [2.91, 11.61, 34.54], [2.74, 2.5, 34.48], [0.13, 10.06, 34.48], [2.63, 5.66, 33.29], [0.25, 13.21, 33.29], [1.24, 8.03, 32.77], [1.63, 0.47, 32.77], [3.96, 8.4, 32.16], [4.27, 0.84, 32.16], [3.92, 3.55, 32.13], [4.29, 11.11, 32.12], [1.28, 2.98, 31.79], [1.58, 10.55, 31.72], [0.07, 5.75, 31.66], [2.79, 13.31, 31.59], [2.8, 5.26, 30.15], [0.04, 12.79, 30.01], [1.55, 7.99, 30.0], [1.3, 0.44, 29.96], [4.25, 7.43, 29.59], [3.94, 15.02, 29.52], [4.31, 2.6, 29.56], [3.95, 10.15, 29.5], [1.68, 2.97, 29.11], [1.28, 10.47, 28.97], [0.3, 5.36, 28.48], [2.53, 12.96, 28.38], [0.12, 8.37, 27.3], [2.71, 0.95, 27.12], [2.69, 6.92, 27.2], [0.1, 14.72, 27.18], [5.25, 11.55, 27.03], [2.9, 4.13, 27.04], [2.59, 9.86, 26.55], [0.27, 2.79, 26.9]], "relaxed_positions_A": [[4.33, 3.74, 7.18], [4.32, 15.1, 7.22], [5.27, 5.64, 8.14], [5.29, 1.87, 8.18], [2.84, 3.74, 8.27], [2.82, 7.55, 8.29], [2.6, 5.64, 8.15], [2.48, 1.87, 8.09], [1.25, 7.49, 9.37], [3.93, 3.67, 9.69], [1.31, 3.79, 9.44], [3.87, 0.05, 9.76], [2.65, 1.88, 10.93], [2.65, 5.63, 10.88], [0.01, 7.54, 10.88], [5.34, 3.75, 10.88], [0.13, 1.86, 10.9], [5.26, 5.65, 10.87], [4.01, 3.67, 12.24], [1.43, 7.44, 12.13], [4.12, 0.06, 12.35], [1.33, 3.85, 12.23], [5.35, 5.65, 13.56], [5.35, 1.87, 13.56], [2.67, 3.76, 13.56], [2.67, 7.54, 13.56], [2.83, 5.65, 13.56], [2.52, 1.87, 13.56], [1.26, 7.43, 14.82], [4.09, 3.65, 14.82], [1.41, 3.87, 14.97], [3.94, 0.09, 14.97], [2.67, 1.88, 16.23], [2.67, 5.65, 16.23], [5.35, 7.54, 16.23], [5.35, 3.76, 16.23], [0.15, 1.88, 16.23], [5.2, 5.65, 16.23], [3.94, 3.66, 17.49], [1.41, 7.44, 17.49], [4.09, 0.1, 17.64], [1.26, 3.87, 17.64], [5.35, 5.66, 18.9], [5.35, 1.88, 18.9], [2.67, 3.77, 18.9], [2.67, 7.55, 18.9], [2.83, 5.66, 18.9], [2.52, 1.88, 18.9], [1.3, 7.48, 20.23], [4.1, 3.66, 20.15], [1.43, 3.86, 20.35], [3.97, 0.12, 20.27], [2.69, 1.9, 21.52], [2.66, 5.68, 21.61], [5.34, 15.09, 21.54], [5.34, 3.86, 21.62], [0.11, 1.92, 21.63], [5.22, 5.69, 21.45], [3.86, 3.85, 22.82], [1.34, 7.39, 23.05], [4.05, 15.11, 22.89], [1.23, 4.01, 23.1], [0.1, 5.62, 24.8], [0.04, 1.8, 24.1], [2.67, 3.62, 24.25], [2.72, 15.09, 24.22], [2.72, 5.83, 24.94], [2.6, 1.82, 23.96], [4.19, 3.54, 25.42], [4.03, 0.17, 25.58], [4.33, 11.3, 7.18], [4.32, 7.54, 7.22], [5.27, 13.2, 8.14], [5.29, 9.43, 8.18], [2.84, 11.3, 8.27], [2.82, 15.11, 8.29], [2.6, 13.19, 8.15], [2.48, 9.43, 8.09], [1.25, 15.05, 9.37], [3.93, 11.23, 9.69], [1.31, 11.35, 9.44], [3.87, 7.61, 9.76], [2.65, 9.44, 10.93], [2.65, 13.18, 10.88], [0.01, 15.09, 10.88], [5.34, 11.31, 10.88], [0.13, 9.42, 10.9], [5.26, 13.2, 10.87], [4.01, 11.23, 12.24], [1.43, 15.0, 12.13], [4.12, 7.62, 12.35], [1.33, 11.41, 12.23], [5.35, 13.21, 13.56], [5.35, 9.43, 13.56], [2.67, 11.32, 13.56], [2.67, 15.1, 13.56], [2.83, 13.21, 13.56], [2.52, 9.43, 13.56], [1.26, 14.99, 14.82], [4.09, 11.21, 14.82], [1.41, 11.43, 14.97], [3.94, 7.65, 14.97], [2.67, 9.43, 16.23], [2.67, 13.21, 16.23], [5.35, 15.1, 16.23], [5.35, 11.32, 16.23], [0.15, 9.43, 16.23], [5.2, 13.21, 16.23], [3.94, 11.22, 17.49], [1.41, 15.0, 17.49], [4.09, 7.65, 17.64], [1.26, 11.43, 17.64], [5.35, 13.22, 18.9], [5.35, 9.44, 18.9], [2.67, 11.33, 18.9], [2.67, 15.11, 18.9], [2.83, 13.22, 18.9], [2.52, 9.44, 18.9], [1.29, 15.05, 20.18], [4.1, 11.2, 20.14], [1.42, 11.39, 20.32], [3.95, 7.68, 20.31], [2.66, 9.43, 21.53], [2.67, 13.25, 21.56], [5.33, 7.5, 21.64], [5.34, 11.34, 21.54], [0.13, 9.41, 21.62], [5.23, 13.21, 21.47], [3.9, 11.26, 22.76], [1.32, 14.99, 22.88], [4.01, 7.56, 23.02], [1.21, 11.45, 22.99], [5.35, 13.26, 24.23], [5.34, 9.49, 24.16], [2.67, 11.44, 24.14], [2.71, 7.61, 24.32], [2.76, 13.24, 24.12], [2.49, 9.51, 24.24], [4.01, 11.23, 25.41], [3.92, 8.06, 25.78], [2.65, 13.22, 40.87], [0.12, 5.66, 40.87], [1.29, 0.41, 40.64], [1.48, 7.96, 40.64], [4.0, 0.75, 40.0], [4.13, 8.31, 40.0], [4.02, 11.02, 40.04], [4.11, 3.46, 40.03], [1.37, 10.46, 39.61], [1.4, 2.9, 39.61], [0.06, 13.24, 39.38], [2.71, 5.69, 39.38], [2.74, 12.73, 37.92], [0.03, 5.17, 37.92], [1.54, 0.38, 37.81], [1.24, 7.94, 37.81], [4.25, 14.94, 37.41], [3.88, 7.38, 37.4], [4.23, 10.08, 37.39], [3.9, 2.52, 37.39], [1.59, 10.44, 36.8], [1.19, 2.89, 36.8], [0.2, 12.82, 36.23], [2.58, 5.26, 36.23], [0.08, 0.88, 35.07], [2.7, 8.44, 35.07], [2.86, 14.44, 35.0], [5.27, 6.88, 35.0], [5.27, 4.0, 34.59], [2.86, 11.56, 34.59], [2.69, 2.45, 34.53], [0.09, 10.01, 34.53], [2.58, 5.61, 33.34], [0.2, 13.16, 33.34], [1.2, 7.98, 32.82], [1.58, 0.43, 32.82], [3.91, 8.35, 32.21], [4.22, 0.79, 32.21], [3.88, 3.5, 32.18], [4.25, 11.06, 32.17], [1.23, 2.94, 31.84], [1.54, 10.5, 31.76], [0.03, 5.71, 31.68], [2.73, 13.26, 31.62], [2.74, 5.21, 30.2], [0.0, 12.75, 30.07], [1.49, 7.96, 30.03], [1.25, 0.39, 30.01], [4.19, 7.39, 29.64], [3.88, 14.99, 29.59], [4.28, 2.57, 29.6], [3.89, 10.12, 29.53], [1.64, 2.91, 29.14], [1.23, 10.45, 28.99], [0.27, 5.34, 28.51], [2.47, 12.97, 28.39], [0.01, 8.35, 27.33], [2.67, 0.92, 27.16], [2.65, 6.91, 27.26], [-0.0, 14.72, 27.26], [5.14, 11.54, 27.09], [2.9, 4.06, 27.07], [2.54, 9.83, 26.52], [0.24, 2.77, 26.94]], "largest_force_eV_per_A": 0.057}, "notes_on_the_results": {"warnings": ["LaAlO₃'s bare levels, and so the dipole, are those of its partly filled plane, and may be far from a real surface's. So may the line-up, where the crystals hardly bond."]}, "run_times": ["structure search with the learned potential PET-MAD and D3 (204 atoms): 1,974 s on 16 vCPUs (AMD EPYC).", "r²SCAN+rVV10 potentials and edges of a bulk crystal in our DFT code (10 atoms): 9 s on 16 vCPUs (Intel Xeon).", "HSE06 band edges of a bulk crystal in our DFT code (10 atoms): 6 s on 16 vCPUs (AMD EPYC).", "r²SCAN+rVV10 relaxation of a slab in our DFT code, 7 runs (64 to 204 atoms): 178 to 2,739 s each on 16 vCPUs (AMD EPYC, Intel Xeon).", "r²SCAN+rVV10 single point of a slab in our DFT code, 7 runs (64 to 204 atoms): 90 to 898 s each on 16 vCPUs (AMD EPYC, Intel Xeon)."]}